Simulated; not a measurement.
{"formula": "YMg5Ag", "space_group": "Cmcm", "property": "plasma frequency and Fermi velocity", "method": {"name": "r²SCAN", "program": "The DFT code and BoltzTraP2 26.3.1", "known_error": "In our tests on 28 metals, its plasma frequencies missed the measured ones by 13% in the median and were mostly too high, most of all in the magnets Fe and FeSn, at 1.7 and 2.6 times the measured."}, "notes": ["BoltzTraP2 interpolated the bands from 2052 irreducible k-points. The sums over the Fermi surface are at 300 K, without spin–orbit coupling. The plasma frequency is Drude's, unscreened. All electrons are taken to have one mean free path λ, which isn't calculated. Correlations that make electrons heavier are left out."], "structure": {"cell": {"a": 4.676, "b": 10.315, "c": 13.238}, "sites": [["Y", "4c", 0, 0.13, 0.25], ["Mg", "4a", 0, 0, 0], ["Mg", "8f", 0, 0.2898, 0.5707], ["Mg", "8f", 0, 0.4221, 0.1368], ["Ag", "4c", 0, 0.8405, 0.25]], "relaxed_in": "r²SCAN", "starting_structure": "a guess, made by putting other elements into another crystal's structure, and relaxing or resizing it with learned potentials"}, "values": {"plasma_frequency_eV": 3.78, "rms_fermi_velocity_1e5_m_per_s": 5.68, "resistivity_times_mean_free_path_1e-16_ohm_m2": 21.0, "lowest_plasma_frequency_eV": 3.41, "highest_plasma_frequency_eV": 4.4, "resistivity_times_mean_free_path_along_best_axis_1e-16_ohm_m2": 16.4, "resistivity_times_mean_free_path_along_worst_axis_1e-16_ohm_m2": 24.5}, "ground_state": {"method": "r²SCAN", "program": "dft", "energy_above_hull_meV_per_atom": 1, "magnetic_order": "none"}, "notes_on_the_results": {"notes": ["The plasma frequency is 4.40 eV along a, 3.44 along b and 3.41 along c, with a root mean square of 3.78. On their own k-mesh, these sums have 0.39 states per eV and atom at the Fermi level.", "The resistivity times λ is 16.4 × 10⁻¹⁶ Ω m² along a, 24.5 along b and 24.5 along c, with a harmonic mean of 21.0."]}, "run_times": {"this_property": ["r²SCAN single point with band energies, 10 runs (14 atoms, 180 k-points): from 10 s (bands at 50 k-points) to 41 s (bands at 1,026 k-points) on 16 vCPUs (AMD EPYC), summing to 4.6 min.", "BoltzTraP2, band interpolation and Boltzmann transport, 5 runs (14 atoms, 10 bands): from 4 s (50 irreducible k-points) to 29 s (2,052 irreducible k-points) on 4 vCPUs (AMD EPYC), summing to 56 s.", "Together these used 77 vCPU-minutes."]}}